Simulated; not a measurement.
{"series": "Selective deposition: TiCl₄ [titanium tetrachloride] on a layer of AcOH [acetic acid] on each surface", "what_changes": "the surface", "about": "These values are gathered from the members' own records, and the series may have further members that aren't given here. A pair of members is compared in the methods that have both. The methods disagree on it if two put it in opposite orders, each by more than any stated margin, and it's otherwise too close to tell if one is within that margin. Signs are counted likewise. A percentage is null where the mean size is within the margin. Agreement between methods doesn't show that they're right.", "quantities": [{"quantity": "the whole precursor's adsorption energy on the full layer, in eV", "methods_and_checks": ["Plane-wave PAW DFT on slabs in the DFT code. Learned potentials proposed the structures, r²SCAN+rVV10 converged them, and any other method is a single point on those. Energies have no zero-point terms. Each member has the fastest of its searched reactions, by transition-state theory at 250 °C and 10 Pa, so the sort can change along the series. A product can fall back until its by-product leaves, or until a further step uses it up, which is assumed to take a second. An H atom that splits off an arriving molecule on a metal is assumed not to return. The layer is one packing in a small periodic cell, on an ideal slab, and a missing molecule repeats in every cell. A real layer has a range of gaps, and boundaries and dirt, and can spread aside to make room. A co-reactant can also change it, as by hydrolysing a silane's remaining ligands. So these numbers don't say whether a real film grows. No barrier in a layer has been checked against a measurement. Forty cases on layers were searched again, from another seed and with twice the effort. In r²SCAN+rVV10, 76 bound states moved by 0.06 eV on average (5% of the binding), and three were lower by 0.2 to 0.9 eV. 126 reactions' tops moved by 0.15 eV (13% of their mean distance from the gas's level): 12 were lower by 0.2 to 1.3 eV, and 14 higher by 0.2 to 1.0. So the fastest rate at 250 °C moved over a hundredfold on 17 of 75 faces. Both searches share their potentials and their rules for sites, and can miss the same path. These are calculated steps on ideal slabs, and no forecast of whether or where a film grows, even where the methods agree. A rule that we built on such steps called 22 of 50 published cases of selective deposition rightly (44%), where always saying “no selectivity” gets 25."], "members": [{"member": "amorphous SiO₂ with 4.1 OH per nm²", "r²SCAN+rVV10": -0.85, "rev-vdW-DF2": -0.66, "optB88-vdW": -0.88, "HSE06-D3(BJ)": -0.87, "ωB97M-V": -0.87}, {"member": "amorphous Si₃N₄ with 4.3 NH₂ and 4.3 NH per nm²", "r²SCAN+rVV10": -1.09, "rev-vdW-DF2": -0.79, "optB88-vdW": -1.05, "HSE06-D3(BJ)": -1.15}, {"member": "amorphous TiO₂ with 4.1 OH per nm²", "r²SCAN+rVV10": -0.85, "rev-vdW-DF2": -0.68, "optB88-vdW": -0.9, "HSE06-D3(BJ)": -0.99, "ωB97M-V": -0.89}, {"member": "bare TiN(100)", "note": "It's held by a transfer of charge, with no bond, and so this depends on its coverage.", "r²SCAN+rVV10": -0.78, "rev-vdW-DF2": -0.58, "optB88-vdW": -0.75}]}, {"quantity": "the energy of the fastest reaction's top on the full layer, from the reactants, in eV", "methods_and_checks": ["Plane-wave PAW DFT on slabs in the DFT code. Learned potentials proposed the structures, r²SCAN+rVV10 converged them, and any other method is a single point on those. Energies have no zero-point terms. Each member has the fastest of its searched reactions, by transition-state theory at 250 °C and 10 Pa, so the sort can change along the series. A product can fall back until its by-product leaves, or until a further step uses it up, which is assumed to take a second. An H atom that splits off an arriving molecule on a metal is assumed not to return. The layer is one packing in a small periodic cell, on an ideal slab, and a missing molecule repeats in every cell. A real layer has a range of gaps, and boundaries and dirt, and can spread aside to make room. A co-reactant can also change it, as by hydrolysing a silane's remaining ligands. So these numbers don't say whether a real film grows. No barrier in a layer has been checked against a measurement. Forty cases on layers were searched again, from another seed and with twice the effort. In r²SCAN+rVV10, 76 bound states moved by 0.06 eV on average (5% of the binding), and three were lower by 0.2 to 0.9 eV. 126 reactions' tops moved by 0.15 eV (13% of their mean distance from the gas's level): 12 were lower by 0.2 to 1.3 eV, and 14 higher by 0.2 to 1.0. So the fastest rate at 250 °C moved over a hundredfold on 17 of 75 faces. Both searches share their potentials and their rules for sites, and can miss the same path. These are calculated steps on ideal slabs, and no forecast of whether or where a film grows, even where the methods agree. A rule that we built on such steps called 22 of 50 published cases of selective deposition rightly (44%), where always saying “no selectivity” gets 25."], "members": [{"member": "amorphous SiO₂ with 4.1 OH per nm²", "note": "O–H* + TiCl₄ → O–TiCl₃* + HCl.", "r²SCAN+rVV10": 0.54, "rev-vdW-DF2": 0.77, "optB88-vdW": 0.54, "HSE06-D3(BJ)": 0.65, "ωB97M-V": 0.55}, {"member": "amorphous Si₃N₄ with 4.3 NH₂ and 4.3 NH per nm²", "note": "N–H* + TiCl₄ → N–TiCl₃* + HCl.", "r²SCAN+rVV10": 0.24, "rev-vdW-DF2": 0.5, "optB88-vdW": 0.26, "HSE06-D3(BJ)": 0.22}, {"member": "bare TiN(100)", "note": "[C₂H₃O₂]* + TiCl₄ → Cl* + [C₂H₃O₂]TiCl₃*, where the inhibitor's group is in square brackets.", "r²SCAN+rVV10": -0.27, "rev-vdW-DF2": 0.05, "optB88-vdW": -0.22}]}, {"quantity": "the whole precursor's adsorption energy on the layer with one molecule missing, in eV", "methods_and_checks": ["Plane-wave PAW DFT on slabs in the DFT code. Learned potentials proposed the structures, r²SCAN+rVV10 converged them, and any other method is a single point on those. Energies have no zero-point terms. Each member has the fastest of its searched reactions, by transition-state theory at 250 °C and 10 Pa, so the sort can change along the series. A product can fall back until its by-product leaves, or until a further step uses it up, which is assumed to take a second. An H atom that splits off an arriving molecule on a metal is assumed not to return. The layer is one packing in a small periodic cell, on an ideal slab, and a missing molecule repeats in every cell. A real layer has a range of gaps, and boundaries and dirt, and can spread aside to make room. A co-reactant can also change it, as by hydrolysing a silane's remaining ligands. So these numbers don't say whether a real film grows. No barrier in a layer has been checked against a measurement. Forty cases on layers were searched again, from another seed and with twice the effort. In r²SCAN+rVV10, 76 bound states moved by 0.06 eV on average (5% of the binding), and three were lower by 0.2 to 0.9 eV. 126 reactions' tops moved by 0.15 eV (13% of their mean distance from the gas's level): 12 were lower by 0.2 to 1.3 eV, and 14 higher by 0.2 to 1.0. So the fastest rate at 250 °C moved over a hundredfold on 17 of 75 faces. Both searches share their potentials and their rules for sites, and can miss the same path. These are calculated steps on ideal slabs, and no forecast of whether or where a film grows, even where the methods agree. A rule that we built on such steps called 22 of 50 published cases of selective deposition rightly (44%), where always saying “no selectivity” gets 25."], "members": [{"member": "amorphous SiO₂ with 4.1 OH per nm²", "r²SCAN+rVV10": -0.86, "rev-vdW-DF2": -0.67, "optB88-vdW": -0.84, "HSE06-D3(BJ)": -0.83, "ωB97M-V": -0.87}, {"member": "amorphous Si₃N₄ with 4.3 NH₂ and 4.3 NH per nm²", "r²SCAN+rVV10": -1.43, "rev-vdW-DF2": -1.14, "optB88-vdW": -1.4, "HSE06-D3(BJ)": -1.53, "ωB97M-V": -1.52}, {"member": "amorphous TiO₂ with 4.1 OH per nm²", "r²SCAN+rVV10": -0.82, "rev-vdW-DF2": -0.66, "optB88-vdW": -0.83, "HSE06-D3(BJ)": -0.97, "ωB97M-V": -0.83}, {"member": "bare TiN(100)", "r²SCAN+rVV10": -1.93, "rev-vdW-DF2": -1.36, "optB88-vdW": -1.7}]}, {"quantity": "the energy of the fastest reaction's top on the layer with one molecule missing, from the reactants, in eV", "methods_and_checks": ["Plane-wave PAW DFT on slabs in the DFT code. Learned potentials proposed the structures, r²SCAN+rVV10 converged them, and any other method is a single point on those. Energies have no zero-point terms. Each member has the fastest of its searched reactions, by transition-state theory at 250 °C and 10 Pa, so the sort can change along the series. A product can fall back until its by-product leaves, or until a further step uses it up, which is assumed to take a second. An H atom that splits off an arriving molecule on a metal is assumed not to return. The layer is one packing in a small periodic cell, on an ideal slab, and a missing molecule repeats in every cell. A real layer has a range of gaps, and boundaries and dirt, and can spread aside to make room. A co-reactant can also change it, as by hydrolysing a silane's remaining ligands. So these numbers don't say whether a real film grows. No barrier in a layer has been checked against a measurement. Forty cases on layers were searched again, from another seed and with twice the effort. In r²SCAN+rVV10, 76 bound states moved by 0.06 eV on average (5% of the binding), and three were lower by 0.2 to 0.9 eV. 126 reactions' tops moved by 0.15 eV (13% of their mean distance from the gas's level): 12 were lower by 0.2 to 1.3 eV, and 14 higher by 0.2 to 1.0. So the fastest rate at 250 °C moved over a hundredfold on 17 of 75 faces. Both searches share their potentials and their rules for sites, and can miss the same path. These are calculated steps on ideal slabs, and no forecast of whether or where a film grows, even where the methods agree. A rule that we built on such steps called 22 of 50 published cases of selective deposition rightly (44%), where always saying “no selectivity” gets 25."], "members": [{"member": "amorphous SiO₂ with 4.1 OH per nm²", "note": "O–H* + TiCl₄ → O–TiCl₃* + HCl.", "r²SCAN+rVV10": 0.1, "rev-vdW-DF2": 0.24, "optB88-vdW": 0.01, "HSE06-D3(BJ)": 0.07, "ωB97M-V": 0.18}, {"member": "amorphous Si₃N₄ with 4.3 NH₂ and 4.3 NH per nm²", "note": "N–H* + TiCl₄ → N–TiCl₃* + HCl.", "r²SCAN+rVV10": -0.15, "rev-vdW-DF2": 0.1, "optB88-vdW": -0.13, "HSE06-D3(BJ)": -0.2, "ωB97M-V": -0.12}, {"member": "amorphous TiO₂ with 4.1 OH per nm²", "note": "O–H* + TiCl₄ → O–TiCl₃* + HCl.", "r²SCAN+rVV10": -0.44, "rev-vdW-DF2": -0.35, "optB88-vdW": -0.51, "HSE06-D3(BJ)": -0.61, "ωB97M-V": -0.37}, {"member": "bare TiN(100)", "note": "TiCl₄ → TiCl₃* + Cl*. No top was located."}]}]}